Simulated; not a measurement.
{"material": "amorphous Sb₁₇Ge₈Si₈Se₆₇", "family": "chalcogenide glasses", "design": {"Ge": 8, "As": 0, "Sb": 17, "Si": 8, "Ga": 0, "chalcogens": {"Se": 100}}, "nominal_atomic_percent": {"Sb": 17, "Ge": 8, "Si": 8, "Se": 67.0}, "method": "One small cell of this glass. Two learned potentials were used, both NEPs fitted to r²SCAN-D3. The second is the first, fitted further with 1,739 structures of Sb with S, Se or Te. The second quenched this cell from the melt, at the density of its own larger glasses. The first's quench, which is also among the runs, only gave the glass's own record its density. r²SCAN-D3 in the DFT code relaxed the atoms without spin, with the volume held, and HSE06 was run on the result. A gap lies between a cell's highest filled and lowest empty levels at Γ. The gap without tail states leaves about four orbitals per hundred atoms out of each band. The formation energy is from the elements' crystals, with no correction. The quench is many orders of magnitude faster than any real melt's, and the glass has no hydrogen or pores, so a deposited film may be denser or lighter. This composition may crystallise or unmix when it is really melted. The potentials' structures are approximate, which can leave the gaps a little too narrow, and the second's haven't been compared with measurements.", "check_against_measurements": "None of these values has been checked against measurements.", "atoms_in_the_cell": {"Ge": 6, "Sb": 14, "Se": 53, "Si": 6}, "shows_crystalline_order": false, "formation_energy_ev_per_atom": -0.215, "r2scan_gap_ev": null, "r2scan_gap_without_tail_states_ev": 1.747, "hse06_gap_ev": null, "hse06_gap_without_tail_states_ev": 2.261, "relaxation": {"converged": true, "largest_force_left_ev_per_angstrom": 0.041}, "structure_from_the_learned_potential": {"cubic_cell_side_angstrom": 13.588, "positions_angstrom": {"Ge": [[1.029, 8.406, 7.791], [12.551, 1.099, 5.08], [4.154, 13.118, 10.076], [10.683, 6.974, 12.282], [4.933, 7.624, 0.091], [1.693, 11.242, 9.858]], "Sb": [[7.351, 12.261, 4.249], [3.284, 2.062, 2.584], [6.34, 3.064, 7.963], [3.618, 4.27, 12.883], [6.897, 1.985, 13.442], [7.247, 11.913, 12.241], [12.096, 7.878, 5.315], [13.005, 11.861, 13.531], [12.991, 2.84, 1.674], [11.081, 11.928, 6.452], [6.284, 6.177, 3.293], [2.548, 3.226, 9.041], [13.219, 3.909, 11.13], [10.138, 5.881, 1.991]], "Se": [[1.931, 5.29, 11.063], [10.132, 0.428, 4.877], [9.98, 5.347, 9.571], [5.863, 3.584, 5.436], [11.991, 1.507, 13.213], [7.845, 10.312, 5.909], [12.07, 10.605, 11.458], [3.136, 6.312, 0.884], [6.425, 5.579, 8.755], [8.911, 2.857, 7.644], [8.445, 6.916, 4.726], [4.878, 11.688, 3.764], [6.742, 0.137, 6.38], [10.308, 3.54, 3.319], [0.497, 1.857, 9.784], [5.567, 13.381, 13.534], [0.066, 0.699, 3.002], [12.271, 5.273, 9.07], [13.339, 13.175, 6.695], [2.845, 12.05, 11.764], [8.685, 1.345, 1.636], [6.361, 12.292, 9.84], [2.1, 9.598, 6.047], [10.891, 9.682, 3.834], [9.144, 0.087, 11.759], [4.321, 1.904, 10.475], [12.992, 3.31, 5.842], [5.091, 7.508, 11.299], [1.997, 8.881, 9.882], [7.771, 9.859, 2.229], [6.451, 5.565, 11.089], [2.8, 2.032, 6.612], [12.695, 6.48, 2.21], [4.545, 9.916, 0.57], [10.104, 4.856, 13.162], [0.88, 8.495, 4.351], [6.977, 6.699, 0.831], [2.915, 12.397, 8.175], [9.794, 12.997, 8.441], [5.562, 3.092, 1.84], [13.018, 12.015, 9.821], [1.236, 6.025, 7.329], [3.548, 5.921, 6.855], [9.628, 7.574, 10.288], [10.715, 11.964, 1.201], [0.335, 9.794, 1.236], [11.001, 4.419, 5.385], [1.887, 2.492, 0.378], [4.703, 8.127, 3.919], [12.324, 9.052, 7.655], [2.582, 4.316, 3.702], [13.057, 7.195, 12.224], [10.307, 8.674, 0.335]], "Si": [[8.875, 0.733, 6.856], [12.504, 8.125, 0.629], [8.714, 9.107, 4.211], [3.619, 3.927, 5.696], [5.499, 9.804, 2.638], [10.114, 0.323, 0.223]]}}, "structure_relaxed_by_dft": {"cubic_cell_side_angstrom": 13.588, "positions_angstrom": {"Ge": [[1.04, 8.27, 7.762], [12.416, 1.114, 4.745], [4.174, 12.866, 10.267], [10.769, 7.164, 12.234], [4.971, 7.678, 13.561], [1.578, 11.251, 9.786]], "Sb": [[6.896, 12.369, 4.698], [3.281, 1.926, 2.431], [6.216, 3.52, 7.973], [3.814, 4.395, 12.885], [6.898, 1.835, 13.412], [7.081, 11.663, 12.655], [12.106, 7.717, 5.175], [13.082, 12.152, 13.494], [13.101, 2.846, 1.396], [10.929, 11.865, 6.584], [6.133, 6.22, 3.167], [2.877, 3.008, 9.018], [13.539, 3.98, 11.165], [10.423, 6.11, 1.942]], "Se": [[2.177, 5.273, 10.937], [9.528, 0.172, 5.31], [10.149, 5.466, 9.404], [5.983, 3.799, 5.39], [11.676, 1.655, 13.065], [7.526, 10.244, 6.109], [11.996, 10.899, 11.471], [3.147, 6.415, 0.819], [7.018, 5.941, 8.666], [8.639, 2.623, 8.095], [8.265, 6.914, 4.61], [4.384, 11.681, 3.856], [6.231, 0.05, 6.928], [10.618, 3.645, 3.013], [0.734, 1.869, 9.83], [5.421, 13.322, 0.156], [0.463, 0.836, 2.648], [12.428, 5.111, 9.051], [13.233, 13.0, 6.321], [2.593, 11.979, 11.819], [8.519, 1.263, 1.775], [6.185, 11.602, 10.229], [1.995, 9.569, 6.058], [10.703, 9.668, 3.985], [8.944, 13.463, 11.999], [4.677, 1.581, 10.437], [13.322, 3.27, 5.617], [5.057, 7.552, 11.179], [1.888, 8.898, 9.868], [7.603, 10.134, 2.435], [6.604, 5.709, 10.957], [2.781, 1.992, 6.465], [13.02, 6.626, 2.071], [4.496, 9.948, 0.574], [10.203, 5.047, 13.144], [0.917, 8.358, 4.349], [7.038, 6.862, 0.755], [3.032, 12.336, 8.247], [9.697, 12.835, 8.734], [5.491, 3.23, 1.557], [12.933, 12.074, 9.651], [1.291, 5.904, 7.347], [3.585, 5.835, 6.689], [9.81, 7.691, 10.175], [10.983, 12.19, 1.494], [0.502, 10.041, 1.138], [11.154, 4.082, 5.315], [2.147, 2.492, 0.098], [4.629, 8.168, 3.933], [12.285, 8.636, 7.6], [2.739, 4.24, 3.519], [13.136, 7.33, 12.093], [10.513, 8.854, 0.321]], "Si": [[8.443, 0.478, 7.326], [12.774, 8.331, 0.528], [8.493, 9.179, 4.345], [3.672, 3.846, 5.545], [5.304, 9.958, 2.742], [10.029, 0.31, 0.383]]}}, "notes_on_the_results": {"why_null": "Values of r2scan_gap_ev and hse06_gap_ev that aren't known to be sound are left out."}, "run_times": ["the first learned potential's quench at 0.5 K/ps in LAMMPS, 4 melts to a run, 4 runs (400 atoms): 5,563 to 7,026 s each on 4 vCPUs (AMD EPYC, Intel Xeon).", "the second learned potential's quench at 0.5 K/ps in LAMMPS, 16 melts to a run: 5,112 s on 16 vCPUs (Intel Xeon).", "the second learned potential's quench of small cells in LAMMPS, 6 cells to a run: 115 s on 8 vCPUs (AMD EPYC).", "r²SCAN-D3 relaxation of the atoms in the DFT code, 6 cells to a run: 413 s on 16 vCPUs (Intel Xeon).", "HSE06 single point, 6 cells to a run: 229 s on 16 vCPUs (Intel Xeon).", "r²SCAN-D3 single point, 6 cells to a run: 150 s on 16 vCPUs (Intel Xeon)."]}